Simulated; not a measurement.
{"property": "how strain changes a point defect's energies", "host": "4H-SiC", "formula": "SiC", "defect": "Au on a site of Si", "symbol": "Au_Si", "method": "Plane-wave PAW DFT, in a supercell of 400 sites with one k-point at Γ, Gaussian smearing of 0.01 eV and no symmetry, at 0 K and without vibrations, dispersion or spin–orbit coupling. Each charge starts from its own lowest site, structure and spin, which a search of many sites, rebonded shapes and random moves had found in r²SCAN and HSE06, without strain. HSE06 relaxed the atoms to 0.005 eV/Å without strain, and to 0.01 at each strain of the series. DD-r²SCAN and r²SCAN each moved the atoms again, without strain. Each method has its own lattice and elastic constants, and its cutoff's middle is 390 eV in HSE06, 450 eV in DD-r²SCAN and 450 eV in r²SCAN. DD-r²SCAN is a dielectric-dependent global hybrid on r²SCAN, whose 15.1% of exact exchange is the inverse of r²SCAN's optical permittivity. G₀W₀ gives only the slope of the host's gap, on r²SCAN's orbitals and lattice and among 6×6×2 k-points. Each relaxed cell was searched for lower electronic states, with an open shell's net spin held. A strained one starts from the unstrained structure and magnetic order, so another form may come lower under strain. Dipoles come from the stress less the perfect supercell's, averaged over the defect's own symmetry. Charged formation energies have Kumagai and Oba's correction, with r²SCAN's static permittivity and its slope in the strain. Their dipoles take the band edge's own slope, in place of the program's estimated offset.", "known_error": "Against measurements, and as a share of their mean size, HSE06 missed the volumes of 12 dopants in Si, Ge, GaAs and diamond by 20% on average, the pressure shifts of 16 levels in Si, Ge, GaAs and InP by 19%, and the traceless dipoles of 6 defects in Si and diamond by 26%, with every clear sign right. Most of those levels' shifts are largely the band's own. No other host was checked, and so no oxide or nitride.", "definitions": "Strain and stress are positive in tension. The conventional cell's a lies along x and its b in the plane of x and y, and tensors are listed as xx, yy, zz, yz, xz and xy. The elastic dipole is minus the formation energy's slope in the strain, with the atoms' chemical potentials fixed. The relaxation volume is that energy's slope in the pressure, where 1 Å³ is 6.24 meV/GPa. It's the crystal's change of volume at a fixed number of sites. An atom's listed neighbours are only its nearest, and may leave out bonds that are over about a tenth longer. A charged defect's values depend on where its electrons go, and have the Fermi level tied to the valence band's top unless they name the conduction band. Where a strain splits either edge, dipoles and slopes take its mean, while the series takes the highest valence state and the lowest conduction one. Under biaxial strain the crystal is a film on the named plane with a free face, and under uniaxial stress a bar along the named direction with free sides, both by linear elasticity. Slopes are for the printed orientation under each equivalent plane or direction. The series takes at each sign the one that lowers the energy most, as if the defect could turn. Each charge is oriented and turned by itself, so the difference of two charges' printed slopes needn't be a level's. The values hold only for the printed form and its copies under the host's symmetry. Any form on an unlike site or along an unlike bond (basal instead of along c, or the reverse) wasn't strained, though it can lie close in energy and have slopes of the other sign.", "notes": ["By the search it can also take the charge -3 and -2, at which it wasn't strained.", "At a biaxial strain of +2% in HSE06, the charge +1 may have changed its form, as its spin moved and its energy is 23 meV lower than the stresses account for."], "host_crystal": {"space_group": "P6_3mc", "a_b_c_Å": {"HSE06": [3.073, 3.073, 10.056], "DD-r²SCAN": [3.069, 3.069, 10.048], "r²SCAN": [3.078, 3.078, 10.077]}, "volume_per_atom_Å3": {"HSE06": 10.28, "DD-r²SCAN": 10.25, "r²SCAN": 10.33}, "bulk_modulus_GPa": {"HSE06": 233, "DD-r²SCAN": 235, "r²SCAN": 227}, "elastic_constants_in_HSE06_GPa": {"C11": 528, "C12": 115, "C13": 58, "C33": 577, "C44": 171, "C66": 207}, "band_gap_eV": {"HSE06": 3.15, "DD-r²SCAN": 3.51, "r²SCAN": 2.61}, "gap_under_pressure_meV_per_GPa": {"HSE06": 2.4, "DD-r²SCAN": 3.0, "r²SCAN": 2.2, "G₀W₀": 4.4}, "dipole_to_add_per_unit_charge_for_the_conduction_band_in_HSE06_eV": [-2.6, -2.6, 6.7, 0.0, 0.0, 0.0]}, "states": [{"charge": 1, "net_spin_μB": 2, "structure_in_HSE06": {"point_group_within_0.04_Å": "m", "in_words": "One Au has 4 C at 2.09 to 2.13 Å, and lies on a site of Si, which in the perfect crystal has 4 neighbours at a mean 1.89 Å. The largest moments, in μB, are 0.43 on Au, 0.30 on C, 0.24 on C and 0.24 on C.", "nearest_atoms_Å": ["Au 0.00 0.00 0.00", "C 1.74 -0.94 -0.70", "C 0.00 1.97 -0.70", "C -1.74 -0.95 -0.70", "C 0.00 0.02 2.13"]}, "Bader_charges_and_volumes_in_HSE06": "Au +0.29 e and 17.2 Å³; the perfect host's C -2.87 e and 16.3 Å³; the perfect host's Si +2.87 e and 4.3 Å³", "elastic_dipole_eV": {"HSE06": [15.4, 7.8, 11.9, 0.3, 0.0, 0.0], "DD-r²SCAN": [15.8, 8.2, 12.2, 0.6, 0.0, 0.0], "r²SCAN": [15.6, 8.0, 11.9, -0.2, 0.0, 0.0]}, "relaxation_volume_Å3": {"HSE06": 8.0, "DD-r²SCAN": 8.2, "r²SCAN": 8.4}, "relaxation_volume_with_the_Fermi_level_at_the_conduction_band_Å3": {"HSE06": 8.4, "DD-r²SCAN": 8.7, "r²SCAN": 8.7}, "slopes_of_the_formation_energy": {"meV_per_%_of_biaxial_strain": {"(0 0 1)": {"HSE06": -208, "DD-r²SCAN": -218, "r²SCAN": -215}}, "meV_per_%_of_strain_under_uniaxial_stress": {"[1 0 0]": {"HSE06": -128, "DD-r²SCAN": -132, "r²SCAN": -131}, "[1 1 0], [0 1 0]": {"HSE06": -59, "DD-r²SCAN": -64, "r²SCAN": -63}}}}, {"charge": 0, "net_spin_μB": 3, "structure_in_HSE06": {"point_group_within_0.04_Å": "3m", "in_words": "One Au has 4 C at 2.12 to 2.13 Å, and lies on a site of Si, which in the perfect crystal has 4 neighbours at a mean 1.89 Å. The largest moments, in μB, are 0.69 on Au, 0.30 on C, 0.30 on C and 0.30 on C.", "nearest_atoms_Å": ["Au 0.00 0.00 0.00", "C 1.73 -1.00 -0.70", "C 0.00 2.00 -0.70", "C -1.73 -1.00 -0.70", "C 0.00 0.00 2.13"]}, "Bader_charges_and_volumes_in_HSE06": "Au +0.24 e and 17.4 Å³", "elastic_dipole_eV": {"HSE06": [12.5, 12.5, 13.1, 0.0, 0.0, 0.0], "DD-r²SCAN": [13.0, 13.0, 13.5, 0.0, 0.0, 0.0], "r²SCAN": [12.5, 12.5, 13.2, 0.0, 0.0, 0.0]}, "relaxation_volume_Å3": {"HSE06": 8.8, "DD-r²SCAN": 9.0, "r²SCAN": 9.0}, "slopes_of_the_formation_energy": {"meV_per_%_of_biaxial_strain": {"(0 0 1)": {"HSE06": -225, "DD-r²SCAN": -235, "r²SCAN": -227}}, "meV_per_%_of_strain_under_uniaxial_stress": {"[1 0 0], [1 1 0], [0 1 0]": {"HSE06": -89, "DD-r²SCAN": -94, "r²SCAN": -91}}}}, {"charge": -1, "net_spin_μB": 2, "structure_in_HSE06": {"point_group_within_0.04_Å": "3m", "in_words": "One Au has 4 C at 2.12 to 2.13 Å, and lies on a site of Si, which in the perfect crystal has 4 neighbours at a mean 1.89 Å. The largest moments, in μB, are 0.49 on Au, 0.25 on C, 0.25 on C and 0.25 on C.", "nearest_atoms_Å": ["Au 0.00 0.00 0.00", "C 0.00 0.00 2.12", "C 1.72 -0.99 -0.79", "C 0.00 1.98 -0.79", "C -1.72 -0.99 -0.79"]}, "Bader_charges_and_volumes_in_HSE06": "Au +0.16 e and 17.6 Å³", "elastic_dipole_eV": {"HSE06": [8.9, 8.9, 22.6, 0.0, 0.0, 0.0], "DD-r²SCAN": [9.3, 9.3, 23.2, 0.0, 0.0, 0.0], "r²SCAN": [8.9, 8.9, 22.5, 0.0, 0.0, 0.0]}, "relaxation_volume_Å3": {"HSE06": 9.3, "DD-r²SCAN": 9.5, "r²SCAN": 9.5}, "relaxation_volume_with_the_Fermi_level_at_the_conduction_band_Å3": {"HSE06": 8.9, "DD-r²SCAN": 9.1, "r²SCAN": 9.2}, "slopes_of_the_formation_energy": {"meV_per_%_of_biaxial_strain": {"(0 0 1)": {"HSE06": -134, "DD-r²SCAN": -144, "r²SCAN": -138}}, "meV_per_%_of_strain_under_uniaxial_stress": {"[1 0 0], [1 1 0], [0 1 0]": {"HSE06": -53, "DD-r²SCAN": -58, "r²SCAN": -55}}}}], "levels": [{"transition": "(+1/0)", "above_the_valence_band_eV": {"HSE06": 0.56, "DD-r²SCAN": 0.67, "r²SCAN": 0.34}, "growth_of_its_distance_from_the_valence_band_meV_per_GPa": {"HSE06": 5, "DD-r²SCAN": 5, "r²SCAN": 4}, "growth_of_its_distance_from_the_conduction_band_meV_per_GPa": {"HSE06": -2, "DD-r²SCAN": -2, "r²SCAN": -2}}, {"transition": "(0/-1)", "above_the_valence_band_eV": {"HSE06": 1.54, "DD-r²SCAN": 1.73, "r²SCAN": 1.24}, "growth_of_its_distance_from_the_valence_band_meV_per_GPa": {"HSE06": 3, "DD-r²SCAN": 4, "r²SCAN": 3}, "growth_of_its_distance_from_the_conduction_band_meV_per_GPa": {"HSE06": -1, "DD-r²SCAN": -1, "r²SCAN": -1}}], "agreement_of_the_methods": "Each of the defect's volumes and slopes has 3 methods. Of the 13 that aren't close to zero, they agree on every sign, and their range is a median 4% of the largest size. They agree on the order of the charges' volumes.", "series_in_HSE06": {"hydrostatic_pressure": {"volume_change_%": [-1.5, 0.0, 1.5], "pressure_GPa": [3.6, 0.0, -3.38], "band_gap_eV": [3.154, 3.146, 3.137], "charge_+1": {"change_in_formation_energy_meV": [178, 0, -173], "the_same_at_the_conduction_band_meV": [186, 0, -182], "mean_distance_from_Au_to_its_4_nearest_C_Å": [2.096, 2.106, 2.117]}, "charge_0": {"change_in_formation_energy_meV": [194, 0, -188], "mean_distance_from_Au_to_its_4_nearest_C_Å": [2.112, 2.122, 2.133]}, "charge_-1": {"change_in_formation_energy_meV": [205, 0, -200], "mean_distance_from_Au_to_its_4_nearest_C_Å": [2.121, 2.131, 2.142]}, "(+1/0)_above_the_valence_band_eV": [0.575, 0.559, 0.543], "(0/-1)_above_the_valence_band_eV": [1.553, 1.541, 1.53]}, "biaxial_strain_on_(0 0 1)": {"strain_%": [-2.0, -1.0, 0.0, 1.0, 2.0], "stress_GPa": [-13.71, -6.58, 0.0, 6.06, 11.62], "volume_change_per_unit_strain": 1.8, "band_gap_eV": [2.986, 3.073, 3.146, 3.145, 3.042], "rise_of_the_valence_top_beyond_its_mean_slope_meV": [14, 3, 0, 62, 158], "charge_+1": {"change_in_formation_energy_meV": [424, 210, 0, -148, -338], "the_same_at_the_conduction_band_meV": [264, 138, 0, -149, -442], "mean_distance_from_Au_to_its_4_nearest_C_Å": [2.081, 2.093, 2.106, 2.12, 2.131]}, "charge_0": {"change_in_formation_energy_meV": [446, 224, 0, -225, -449], "mean_distance_from_Au_to_its_4_nearest_C_Å": [2.097, 2.109, 2.122, 2.136, 2.15]}, "charge_-1": {"change_in_formation_energy_meV": [236, 126, 0, -198, -434], "mean_distance_from_Au_to_its_4_nearest_C_Å": [2.106, 2.118, 2.131, 2.145, 2.158]}, "(+1/0)_above_the_valence_band_eV": [0.581, 0.573, 0.559, 0.483, 0.448], "(0/-1)_above_the_valence_band_eV": [1.331, 1.443, 1.541, 1.568, 1.555]}, "uniaxial_stress_along_[1 0 0]_unless_another_is_named": {"strain_%": [-1.0, 0.0, 1.0], "stress_GPa": [-5.12, 0.0, 4.87], "volume_change_per_unit_strain": 0.71, "band_gap_eV": [3.04, 3.146, 3.068], "rise_of_the_valence_top_beyond_its_mean_slope_meV": [55, 0, 50], "charge_+1": {"direction": ["[1 1 0]", null, "[1 0 0]"], "change_in_formation_energy_meV": [87, 0, -81], "the_same_at_the_conduction_band_meV": [-19, 0, -159], "mean_distance_from_Au_to_its_4_nearest_C_Å": [2.101, 2.106, 2.111]}, "charge_0": {"change_in_formation_energy_meV": [86, 0, -91], "mean_distance_from_Au_to_its_4_nearest_C_Å": [2.117, 2.122, 2.128]}, "charge_-1": {"change_in_formation_energy_meV": [-6, 0, -106], "mean_distance_from_Au_to_its_4_nearest_C_Å": [2.126, 2.131, 2.137]}, "(+1/0)_above_the_valence_band_eV": [0.558, 0.559, 0.549], "(0/-1)_above_the_valence_band_eV": [1.449, 1.541, 1.527]}}, "run_times": ["HSE06 relaxation and search for lower states of the perfect supercell, in the DFT code (400 atoms): 36 s on one H200.", "HSE06 relaxation and search for lower states, in the DFT code, 4 runs (400 atoms): 38 to 101 s each on one H200.", "HSE06 relaxations and searches for lower states under strain of the perfect supercell, in the DFT code, 3 runs (400 atoms): 63 to 113 s each on one H200.", "HSE06 relaxations and searches for lower states under strain of the perfect supercell, in the DFT code (400 atoms): 61 s on one H100.", "HSE06 relaxations and searches for lower states under strain, in the DFT code, 3 runs (400 atoms): 179 to 312 s each on one H200.", "DD-r²SCAN relaxation and search for lower states of the perfect supercell, in the DFT code (400 atoms): 45 s on one H100.", "DD-r²SCAN relaxation and search for lower states, in the DFT code, 3 runs (400 atoms): 48 to 95 s each on one H200.", "r²SCAN relaxation and search for lower states of the perfect supercell, in the DFT code (400 atoms): 122 s on 16 vCPUs (AMD EPYC).", "r²SCAN relaxation and search for lower states, in the DFT code, 3 runs (400 atoms): 234 to 576 s each on 16 vCPUs (AMD EPYC, Intel Xeon)."]}